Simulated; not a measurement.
{"property": "how strain changes a point defect's energies", "host": "diamond", "formula": "C", "defect": "Ir on a site of C", "symbol": "Ir_C", "method": "Plane-wave PAW DFT, in a supercell of 256 sites with one k-point away from Γ, Gaussian smearing of 0.01 eV and no symmetry, at 0 K and without vibrations, dispersion or spin–orbit coupling. Each charge starts from its own lowest site, structure and spin, which a search of many sites, rebonded shapes and random moves had found in r²SCAN and HSE06, without strain. HSE06 relaxed the atoms to 0.005 eV/Å without strain, and to 0.01 at each strain of the series. DD-r²SCAN and r²SCAN each moved the atoms again, without strain. Each method has its own lattice and elastic constants, and its cutoff's middle is 390 eV in HSE06, 570 eV in DD-r²SCAN and 570 eV in r²SCAN. DD-r²SCAN is a dielectric-dependent global hybrid on r²SCAN, whose 17.3% of exact exchange is the inverse of r²SCAN's optical permittivity. G₀W₀ gives only the slope of the host's gap, on r²SCAN's orbitals and lattice and among 6×6×6 k-points. Each relaxed cell was searched for lower electronic states, with an open shell's net spin held. A strained one starts from the unstrained structure and magnetic order, so another form may come lower under strain. Dipoles come from the stress less the perfect supercell's, averaged over the defect's own symmetry. Charged formation energies have Kumagai and Oba's correction, with r²SCAN's static permittivity and its slope in the strain. Their dipoles take the band edge's own slope, in place of the program's estimated offset.", "known_error": "Against measurements, and as a share of their mean size, HSE06 missed the volumes of 12 dopants in Si, Ge, GaAs and diamond by 20% on average, the pressure shifts of 16 levels in Si, Ge, GaAs and InP by 19%, and the traceless dipoles of 6 defects in Si and diamond by 26%, with every clear sign right. Most of those levels' shifts are largely the band's own. No other host was checked, and so no oxide or nitride.", "definitions": "Strain and stress are positive in tension. The conventional cell's a lies along x and its b in the plane of x and y, and tensors are listed as xx, yy, zz, yz, xz and xy. The elastic dipole is minus the formation energy's slope in the strain, with the atoms' chemical potentials fixed. The relaxation volume is that energy's slope in the pressure, where 1 Å³ is 6.24 meV/GPa. It's the crystal's change of volume at a fixed number of sites. An atom's listed neighbours are only its nearest, and may leave out bonds that are over about a tenth longer. A charged defect's values depend on where its electrons go, and have the Fermi level tied to the valence band's top unless they name the conduction band. Where a strain splits either edge, dipoles and slopes take its mean, while the series takes the highest valence state and the lowest conduction one. Under biaxial strain the crystal is a film on the named plane with a free face, and under uniaxial stress a bar along the named direction with free sides, both by linear elasticity. Slopes are for the printed orientation under each equivalent plane or direction. The series takes at each sign the one that lowers the energy most, as if the defect could turn. Each charge is oriented and turned by itself, so the difference of two charges' printed slopes needn't be a level's.", "notes": ["At a biaxial strain of +2% in HSE06, the charge -1 may have changed its form, as an atom moved 0.22 Å and its energy is 22 meV lower than the stresses account for."], "host_crystal": {"space_group": "Fd-3m", "a_b_c_Å": {"HSE06": [3.545, 3.545, 3.545], "DD-r²SCAN": [3.546, 3.546, 3.546], "r²SCAN": [3.56, 3.56, 3.56]}, "volume_per_atom_Å3": {"HSE06": 5.57, "DD-r²SCAN": 5.57, "r²SCAN": 5.64}, "bulk_modulus_GPa": {"HSE06": 471, "DD-r²SCAN": 471, "r²SCAN": 451}, "elastic_constants_in_HSE06_GPa": {"C11": 1138, "C12": 137, "C44": 609}, "band_gap_eV": {"HSE06": 5.33, "DD-r²SCAN": 5.62, "r²SCAN": 4.36}, "gap_under_pressure_meV_per_GPa": {"HSE06": 5.3, "DD-r²SCAN": 5.5, "r²SCAN": 5.2, "G₀W₀": 6.2}, "dipole_to_add_per_unit_charge_for_the_conduction_band_in_HSE06_eV": [2.5, 2.5, 2.5, 0.0, 0.0, 0.0]}, "states": [{"charge": 1, "net_spin_μB": 0, "structure_in_HSE06": {"point_group_within_0.04_Å": "-43m", "in_words": "One Ir has 4 C at 1.82 Å, and lies on a site of C, which in the perfect crystal has 4 neighbours at a mean 1.53 Å.", "nearest_atoms_Å": ["Ir 0.00 0.00 0.00", "C 1.05 -1.05 -1.05", "C -1.05 1.05 -1.05", "C -1.05 -1.05 1.05", "C 1.05 1.05 1.05"]}, "Bader_charges_and_volumes_in_HSE06": "Ir +0.63 e and 11.6 Å³", "elastic_dipole_eV": {"HSE06": [38.5, 38.5, 38.5, 0.0, 0.0, 0.0], "DD-r²SCAN": [39.0, 39.0, 39.0, 0.0, 0.0, 0.0], "r²SCAN": [38.3, 38.3, 38.3, 0.0, 0.0, 0.0]}, "relaxation_volume_Å3": {"HSE06": 13.1, "DD-r²SCAN": 13.3, "r²SCAN": 13.6}, "relaxation_volume_with_the_Fermi_level_at_the_conduction_band_Å3": {"HSE06": 14.0, "DD-r²SCAN": 14.1, "r²SCAN": 14.4}, "slopes_of_the_formation_energy": {"meV_per_%_of_biaxial_strain": {"(0 0 1), (0 1 0), (1 0 0)": {"HSE06": -677, "DD-r²SCAN": -694, "r²SCAN": -683}}, "meV_per_%_of_strain_under_uniaxial_stress": {"[1 1 0], [1 -1 0], [1 0 -1], [0 1 1], [1 0 1], [0 1 -1]": {"HSE06": -335, "DD-r²SCAN": -343, "r²SCAN": -337}}}}, {"charge": 0, "net_spin_μB": 1, "structure_in_HSE06": {"point_group_within_0.04_Å": "3m", "in_words": "One Ir has 4 C at 1.83 to 1.84 Å, and lies on a site of C, which in the perfect crystal has 4 neighbours at a mean 1.53 Å. The host's other largest moves are C by 0.43 Å. The largest moments, in μB, are 0.32 on Ir and 0.19 on C.", "nearest_atoms_Å": ["Ir 0.00 0.00 0.00", "C 1.12 -1.12 -0.93", "C -1.06 1.06 -1.06", "C -0.93 -1.12 1.12", "C 1.12 0.93 1.12"]}, "Bader_charges_and_volumes_in_HSE06": "Ir +0.55 e and 11.7 Å³", "elastic_dipole_eV": {"HSE06": [40.1, 40.1, 40.1, -3.6, 3.6, -3.6], "DD-r²SCAN": [40.8, 40.8, 40.8, -3.6, 3.6, -3.6], "r²SCAN": [39.9, 39.9, 39.9, -3.3, 3.3, -3.3]}, "relaxation_volume_Å3": {"HSE06": 13.7, "DD-r²SCAN": 13.9, "r²SCAN": 14.2}, "slopes_of_the_formation_energy": {"meV_per_%_of_biaxial_strain": {"(0 0 1), (0 1 0), (1 0 0)": {"HSE06": -706, "DD-r²SCAN": -725, "r²SCAN": -712}}, "meV_per_%_of_strain_under_uniaxial_stress": {"[1 1 0], [1 0 -1], [0 1 1]": {"HSE06": -313, "DD-r²SCAN": -322, "r²SCAN": -317}, "[1 -1 0], [1 0 1], [0 1 -1]": {"HSE06": -386, "DD-r²SCAN": -395, "r²SCAN": -385}}}}, {"charge": -1, "net_spin_μB": 0, "structure_in_HSE06": {"point_group_within_0.04_Å": "3m", "in_words": "One Ir has 4 C at 1.83 to 1.85 Å, and lies 0.25 Å from a site of C, which in the perfect crystal has 4 neighbours at a mean 1.53 Å. The host's other largest moves are C by 0.55 Å.", "nearest_atoms_Å": ["Ir 0.00 0.00 0.00", "C -1.06 1.06 1.06", "C -0.82 -1.18 -1.18", "C 1.18 -1.18 0.82", "C 1.18 0.82 -1.18"]}, "Bader_charges_and_volumes_in_HSE06": "Ir +0.49 e and 11.8 Å³", "elastic_dipole_eV": {"HSE06": [41.3, 41.3, 41.3, 5.3, -5.3, -5.3], "DD-r²SCAN": [42.1, 42.1, 42.1, 5.4, -5.4, -5.4], "r²SCAN": [41.2, 41.2, 41.2, 4.9, -4.9, -4.9]}, "relaxation_volume_Å3": {"HSE06": 14.1, "DD-r²SCAN": 14.3, "r²SCAN": 14.6}, "relaxation_volume_with_the_Fermi_level_at_the_conduction_band_Å3": {"HSE06": 13.2, "DD-r²SCAN": 13.4, "r²SCAN": 13.8}, "slopes_of_the_formation_energy": {"meV_per_%_of_biaxial_strain": {"(0 0 1), (0 1 0), (1 0 0)": {"HSE06": -727, "DD-r²SCAN": -749, "r²SCAN": -735}}, "meV_per_%_of_strain_under_uniaxial_stress": {"[1 1 0], [1 0 1], [0 1 -1]": {"HSE06": -306, "DD-r²SCAN": -316, "r²SCAN": -313}, "[1 -1 0], [1 0 -1], [0 1 1]": {"HSE06": -414, "DD-r²SCAN": -425, "r²SCAN": -413}}}}], "levels": [{"transition": "(+1/0)", "above_the_valence_band_eV": {"HSE06": 3.14, "DD-r²SCAN": 3.28, "r²SCAN": 2.69}, "growth_of_its_distance_from_the_valence_band_meV_per_GPa": {"HSE06": 3, "DD-r²SCAN": 4, "r²SCAN": 4}, "growth_of_its_distance_from_the_conduction_band_meV_per_GPa": {"HSE06": 2, "DD-r²SCAN": 2, "r²SCAN": 2}}, {"transition": "(0/-1)", "above_the_valence_band_eV": {"HSE06": 4.32, "DD-r²SCAN": 4.54, "r²SCAN": 3.86}, "growth_of_its_distance_from_the_valence_band_meV_per_GPa": {"HSE06": 3, "DD-r²SCAN": 3, "r²SCAN": 3}, "growth_of_its_distance_from_the_conduction_band_meV_per_GPa": {"HSE06": 3, "DD-r²SCAN": 3, "r²SCAN": 2}}], "agreement_of_the_methods": "Each of the defect's volumes and slopes has 3 methods. Of the 13 that aren't close to zero, they agree on every sign, and their range is a median 3% of the largest size. They agree on the order of the charges' volumes.", "series_in_HSE06": {"hydrostatic_pressure": {"volume_change_%": [-1.5, 0.0, 1.5], "pressure_GPa": [7.27, 0.0, -6.85], "band_gap_eV": [5.365, 5.327, 5.29], "charge_+1": {"change_in_formation_energy_meV": [586, 0, -568], "the_same_at_the_conduction_band_meV": [624, 0, -605], "mean_distance_from_Ir_to_its_4_nearest_C_Å": [1.816, 1.822, 1.828]}, "charge_0": {"change_in_formation_energy_meV": [611, 0, -594], "mean_distance_from_Ir_to_its_4_nearest_C_Å": [1.83, 1.836, 1.842]}, "charge_-1": {"change_in_formation_energy_meV": [628, 0, -612], "mean_distance_from_Ir_to_its_4_nearest_C_Å": [1.843, 1.848, 1.854]}, "(+1/0)_above_the_valence_band_eV": [3.16, 3.135, 3.11], "(0/-1)_above_the_valence_band_eV": [4.337, 4.319, 4.301]}, "biaxial_strain_on_(0 0 1)_unless_another_is_named": {"strain_%": [-2.0, -1.0, 0.0, 1.0, 2.0], "stress_GPa": [-26.75, -12.89, 0.0, 11.97, 23.08], "volume_change_per_unit_strain": 1.76, "band_gap_eV": [5.068, 5.2, 5.327, 4.951, 4.59], "rise_of_the_valence_top_beyond_its_mean_slope_meV": [146, 69, 0, 130, 254], "what_spin–orbit_coupling_would_add_to_that_rise_meV": [0, 0, 0, -5, -5], "charge_+1": {"change_in_formation_energy_meV": [1539, 756, 0, -537, -1060], "the_same_at_the_conduction_band_meV": [1280, 629, 0, -913, -1797], "mean_distance_from_Ir_to_its_4_nearest_C_Å": [1.808, 1.815, 1.822, 1.829, 1.836]}, "charge_0": {"change_in_formation_energy_meV": [1400, 702, 0, -718, -1459], "mean_distance_from_Ir_to_its_4_nearest_C_Å": [1.821, 1.828, 1.836, 1.842, 1.849]}, "charge_-1": {"change_in_formation_energy_meV": [1261, 643, 0, -881, -1838], "mean_distance_from_Ir_to_its_4_nearest_C_Å": [1.834, 1.841, 1.848, 1.854, 1.858]}, "(+1/0)_above_the_valence_band_eV": [2.996, 3.08, 3.135, 2.954, 2.736], "(0/-1)_above_the_valence_band_eV": [4.18, 4.261, 4.319, 4.156, 3.94]}, "uniaxial_stress_along_[1 1 0]_unless_another_is_named": {"strain_%": [-1.0, 0.0, 1.0], "stress_GPa": [-12.67, 0.0, 11.93], "volume_change_per_unit_strain": 0.87, "band_gap_eV": [5.246, 5.327, 5.129], "rise_of_the_valence_top_beyond_its_mean_slope_meV": [52, 0, 63], "what_spin–orbit_coupling_would_add_to_that_rise_meV": [-4, 0, -4], "charge_+1": {"change_in_formation_energy_meV": [391, 0, -269], "the_same_at_the_conduction_band_meV": [310, 0, -467], "mean_distance_from_Ir_to_its_4_nearest_C_Å": [1.818, 1.822, 1.825]}, "charge_0": {"direction": ["[1 1 0]", null, "[1 -1 0]"], "change_in_formation_energy_meV": [315, 0, -407], "mean_distance_from_Ir_to_its_4_nearest_C_Å": [1.832, 1.836, 1.838]}, "charge_-1": {"direction": ["[1 1 0]", null, "[1 -1 0]"], "change_in_formation_energy_meV": [254, 0, -512], "mean_distance_from_Ir_to_its_4_nearest_C_Å": [1.845, 1.848, 1.85]}, "(+1/0)_above_the_valence_band_eV": [3.059, 3.135, 2.997], "(0/-1)_above_the_valence_band_eV": [4.258, 4.319, 4.214]}}, "run_times": ["HSE06 relaxation and search for lower states of the perfect supercell, in the DFT code (256 atoms): 571 s on 8 vCPUs (AMD EPYC).", "HSE06 relaxation and search for lower states, in the DFT code, 4 runs (256 atoms): 35 to 48 s each on one H100.", "HSE06 relaxations and searches for lower states under strain of the perfect supercell, in the DFT code, 2 runs (256 atoms): 35 to 40 s each on one H200.", "HSE06 relaxations and searches for lower states under strain of the perfect supercell, in the DFT code, 2 runs (256 atoms): 37 to 60 s each on one H100.", "HSE06 relaxations and searches for lower states under strain, in the DFT code, 3 runs (256 atoms): 206 to 249 s each on one H100.", "DD-r²SCAN relaxation and search for lower states of the perfect supercell, in the DFT code (256 atoms): 31 s on one H200.", "DD-r²SCAN relaxation and search for lower states, in the DFT code, 3 runs (256 atoms): 36 to 47 s each on one H100.", "r²SCAN relaxation and search for lower states of the perfect supercell, in the DFT code (256 atoms): 198 s on 8 vCPUs (AMD EPYC).", "r²SCAN relaxation and search for lower states, in the DFT code, 3 runs (256 atoms): 110 to 210 s each on 8 vCPUs (AMD EPYC)."]}